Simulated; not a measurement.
{"series": "Interstitial F at the dislocations of Al", "what_changes": "the dislocation", "about": "These values are gathered from the members' own records, and the series may have further members that aren't given here. A pair of members is compared in the methods that have both. The methods disagree on it if two put it in opposite orders, each by more than any stated margin, and it's otherwise too close to tell if one is within that margin. Signs are counted likewise. A percentage is null where the mean size is within the margin. Agreement between methods doesn't show that they're right.", "quantities": [{"quantity": "the binding energy at the best place found, in eV (positive for attraction)", "methods_and_checks": ["Plane-wave PAW DFT, on periodic arrays of dislocations 1 to 4 nm apart. PBEsol relaxed the structures, or RPBE those of Fe, Co and Ni, and the other methods are single points. This kind of calculation narrowly missed its check against measurements. r²SCAN gave 9 of 13 bindings within a factor of 1.5 (median error 18%), while H in Al, N in Fe, O in Ta and Ag in Al were 36 to 70% too weak. Differences between like cases had 13 of 16 signs right, but a median error of 53%, where 50% was allowed. That covers only the hosts Al, Fe, Ni, Cu, Ag, Ta and W."], "members": [{"member": "1/2⟨110⟩ 60° dislocation", "r²SCAN": 0.7, "RPBE": 0.6}, {"member": "1/2⟨110⟩ edge dislocation"}]}]}